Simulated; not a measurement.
{"subject": "Segregation of C to the Σ9 (111)/(-1-15)[1-10] asymmetric tilt boundary of Cu (fcc)", "series": ["Guests at the Σ9 (111)/(-1-15)[1-10] asymmetric tilt boundary of Cu (fcc), in which the guest changes", "C at the grain boundaries of Cu (fcc), in which the boundary changes", "C at the Σ9 (111)/(-1-15)[1-10] asymmetric tilt boundary of fcc metals, in which the host changes"], "method": "Plane-wave PAW r²SCAN, at a cutoff of 450 eV, with no spin–orbit coupling, zero-point energy or entropy. The periodic cell has 216 sites and one guest for every 1.00 nm² of the boundary, 7.6 Å from its images. Its size is fixed, and its second boundary, whose atoms are held, is 13.3 Å away. The learned potential PET-MAD proposed forms at the boundary from 90 starts. r²SCAN relaxed 7 of those forms, mostly the likeliest to be lowest. The perfect crystal, in a cell of 108 sites, was searched likewise. The starts had the guest both on sites and in holes, and an atom that it replaces goes to the perfect crystal. A guest beside a vacancy wasn't tried, and a large one may lie lower there. Relaxations ran to 0.015 eV/Å, looser than the program's default, on 3 k-points with a Gaussian smearing of 0.25 eV. Each energy is a single point on 24 k-points, at a smearing of 0.15 eV, with a search for lower electronic states, extrapolated to no smearing. In those the program solves a few k-points and interpolates to the rest, which isn't its default, and the search's trials take a coarser mesh. The other cells' meshes are about as dense. The other methods are such single points on r²SCAN's lowest structures, scaled to their own volume of Cu: PBEsol (390 eV, lengths × 0.9964) and RPBE (390 eV, lengths × 1.0269). Neighbours are an element's atoms up to 1.25 times as far as its nearest. A segregation energy is a form's energy less that of the guest's lowest form in the perfect crystal, so a negative one means that the boundary binds it. Whether the guest would dissolve or precipitate isn't tested.", "known_errors": "In our tests on 14 cases in metals, twice the area moved the lowest segregation energy by 0.04 eV on average (6% of the mean size, and at most 0.20 eV), and the change in the work of separation by 0.05 eV on average (5% of the mean size, and at most 0.39 eV). Harder searches on other potentials found a form over 0.05 eV lower, in the bulk or at the boundary, in none of 40 random cases, and on the faces in 1 of 40.", "lab_check": "This sort missed its lab check, of segregation energies in metals. Differences between guests' enthalpies in one metal were off by 0.43 eV, or 139% of their measured size. The median of three of our higher-energy boundaries stood for a polycrystal. Ours is the lowest site's energy at 0 K, while a measurement is made hot, and averages over many sites.", "clean_boundary": {"method": "r²SCAN", "crystal": "fcc", "sigma": 9, "disorientation_deg": 38.94, "energy_J_m2": 0.731, "excess_volume_A": 0.14, "work_of_separation_J_m2": 2.71, "roomiest_hole_radius_A": 1.91, "roomiest_hole_radius_in_the_bulk_A": 1.79, "repeat_in_coincidence_cells": 2, "found_by": "A search of 11,649 trials on interatomic potentials, ranked by the learned PET-MAD, varied the grains' slide, the boundary's number of atoms and its repeat, at the crystal's composition. r²SCAN relaxed the lowest candidates, and this is the lowest of those that ended soundly, or the simplest that ties with it. Another form lies within 3% of its energy. A candidate whose thin grains transformed to their middles fell lower, so this form is metastable in this cell."}, "in_the_perfect_crystal": [{"form": "interstitial", "r²SCAN": {"nearest_site_of_the_clean_cell_A": 1.79, "guest_to_neighbours_A": {"Cu": [1.9, 1.9, 1.91, 1.91, 1.91, 1.91]}, "guest_Voronoi_volume_A3": 6.9, "largest_move_of_the_host_A": 0.12, "guest_Bader_charge_e": -1.01}}, {"form": "off its site, with one Cu site left empty 1.6 Å away", "r²SCAN": {"site_without_the_guest": {"neighbours": "12 Cu at a mean 2.53 Å", "Voronoi_volume_A3": 11.4}, "guest_off_that_site_A": 1.55, "guest_to_neighbours_A": {"Cu": [1.89, 1.89, 1.89, 1.89, 2.04]}, "guest_Voronoi_volume_A3": 9.7, "largest_move_of_the_host_A": 0.09, "guest_Bader_charge_e": -0.89, "above_the_lowest_eV": 1.0}}], "at_the_boundary": [{"form": "interstitial, 0.2 Å from the plane", "such_places_per_nm2": 3.01, "r²SCAN": {"nearest_site_of_the_clean_cell_A": 1.85, "guest_to_neighbours_A": {"Cu": [1.98, 1.98, 2.0, 2.0, 2.01, 2.01, 2.25, 2.39]}, "guest_Voronoi_volume_A3": 7.3, "largest_move_of_the_host_A": 0.16, "guest_Bader_charge_e": -1.04, "segregation_energy_eV": -0.67}}, {"form": "interstitial, 1.9 Å from the plane", "such_places_per_nm2": 3.01, "r²SCAN": {"nearest_site_of_the_clean_cell_A": 1.87, "guest_to_neighbours_A": {"Cu": [1.96, 1.97, 1.97, 1.97, 1.99, 1.99, 2.41]}, "guest_Voronoi_volume_A3": 7.2, "largest_move_of_the_host_A": 0.1, "guest_Bader_charge_e": -1.02, "segregation_energy_eV": -0.53}}, {"form": "interstitial, 2.2 Å from the plane", "such_places_per_nm2": 3.01, "r²SCAN": {"nearest_site_of_the_clean_cell_A": 1.68, "guest_to_neighbours_A": {"Cu": [1.91, 1.93, 1.97, 1.97, 2.02, 2.02]}, "guest_Voronoi_volume_A3": 7.8, "largest_move_of_the_host_A": 0.26, "guest_Bader_charge_e": -0.99, "segregation_energy_eV": -0.47}}, {"form": "interstitial, 0.2 Å from the plane", "such_places_per_nm2": 3.01, "r²SCAN": {"nearest_site_of_the_clean_cell_A": 1.57, "guest_to_neighbours_A": {"Cu": [1.89, 1.92, 1.97, 1.98, 2.0, 2.01]}, "guest_Voronoi_volume_A3": 7.9, "largest_move_of_the_host_A": 0.33, "guest_Bader_charge_e": -0.98, "segregation_energy_eV": -0.45}}, {"form": "interstitial, 0.3 Å from the plane", "such_places_per_nm2": 3.01, "r²SCAN": {"nearest_site_of_the_clean_cell_A": 1.49, "guest_to_neighbours_A": {"Cu": [1.89, 1.94, 1.98, 1.98, 2.08, 2.08]}, "guest_Voronoi_volume_A3": 7.9, "largest_move_of_the_host_A": 0.4, "guest_Bader_charge_e": -0.98, "segregation_energy_eV": -0.41}}, {"form": "interstitial, 0.3 Å from the plane", "such_places_per_nm2": 3.01, "r²SCAN": {"nearest_site_of_the_clean_cell_A": 1.71, "guest_to_neighbours_A": {"Cu": [1.9, 1.9, 1.91, 1.91, 1.97, 2.1]}, "guest_Voronoi_volume_A3": 7.6, "largest_move_of_the_host_A": 0.27, "guest_Bader_charge_e": -0.98, "segregation_energy_eV": -0.37}}], "lowest_form": {"segregation_energy_eV": {"r²SCAN": -0.67, "PBEsol": -0.71, "RPBE": -0.48}, "agreement": "The methods agree on the sign. In r²SCAN, PBEsol and RPBE the boundary binds the guest. They span 0.23 eV, or 32% of the largest."}, "cohesion": {"method": "The cell is parted at the weakest cut that was found for the clean boundary (others may be as weak) by 13 Å of vacuum, with a dipole correction, and relaxed. The change in the work of separation is the guest's energy on the faces less that in its lowest form at the boundary (Rice and Wang's measure), so a positive one strengthens it and a negative one embrittles it. This is ideal brittle parting, with no plasticity, and it matters only as far as the guest gathers there. r²SCAN relaxed 3 of the potential's forms on the faces.", "lab_check": "This sort passed its lab check, of the sign of a guest's effect on cohesion in metals. Most of those measurements are loose, and the size of the change is unchecked.", "with_the_guest_in_its_lowest_form_on_or_just_under_either_face": {"form": "added, in the outermost plane of a face", "r²SCAN": {"guest_to_neighbours_A": {"Cu": [1.89, 1.89, 1.9, 1.9, 2.13]}, "largest_move_of_the_host_A": 0.12, "guest_Bader_charge_e": -0.93, "change_in_work_function_eV": 0.18, "segregation_energy_eV": -1.04}, "change_in_work_of_separation_eV_per_guest": {"r²SCAN": -0.37, "PBEsol": -0.32, "RPBE": -0.34}, "at_this_coverage": {"r²SCAN": {"J_m2": -0.06, "percent_of_the_clean_work": -2.2}}, "agreement": "The methods agree on the sign. In r²SCAN, PBEsol and RPBE it lowers the work of separation of the boundary. They span 0.05 eV, or 14% of the largest."}, "with_the_guest_left_where_that_cut_finds_it": "the same form"}, "structure": {"about": "The lowest form at the boundary, relaxed in r²SCAN, in Å, from the guest outwards. The boundary is normal to z.", "cell": [[7.585, 0.0, 0.0], [0.0, 13.138, 0.0], [0.0, 6.147, 25.054]], "atoms": "C 0.00 0.00 0.00; Cu 1.32 -1.38 0.54; Cu -1.31 -1.39 0.54; Cu -1.30 0.50 -1.43; Cu 1.30 0.50 -1.43; Cu -1.30 1.24 0.89; Cu 1.30 1.25 0.89; Cu 0.00 -1.69 -1.49; Cu 0.00 -0.40 2.36; Cu 0.00 2.73 -0.89; Cu -2.55 -1.73 -1.52; Cu 2.55 -1.73 -1.51; Cu 2.55 -0.41 2.39; Cu -2.55 -0.42 2.39; Cu 0.00 1.99 2.95; Cu 0.00 -3.34 1.25; Cu 0.00 1.14 -3.43; Cu -2.54 2.69 -0.89; Cu 2.54 2.69 -0.90; Cu 1.27 -1.04 -3.50; Cu -1.27 -1.04 -3.50; Cu -3.79 -1.32 0.52; Cu 3.79 0.47 -1.40; Cu -3.79 1.22 0.88; Cu -1.28 3.62 1.42; Cu 1.26 3.62 1.42; Cu -1.26 -3.82 -1.19; Cu 1.27 -3.82 -1.18; Cu 1.26 -2.26 3.41; Cu -1.27 -2.27 3.40; Cu 2.53 1.98 2.94; Cu -2.53 1.98 2.94; Cu 2.54 -3.33 1.25; Cu -2.54 -3.33 1.25; Cu 2.53 1.15 -3.42; Cu -2.53 1.15 -3.42; Cu 1.26 0.27 4.37; Cu -1.27 0.28 4.37; Cu 0.00 -3.25 -3.39; Cu 1.26 3.27 -3.26; Cu -1.27 3.27 -3.26; Cu 1.26 4.82 -1.41; Cu -1.27 4.82 -1.40; Cu 3.79 -1.03 -3.50; Cu 2.53 -3.26 -3.42; Cu -2.53 -3.26 -3.42; Cu 3.78 3.60 1.39; Cu -0.01 -0.34 -5.52; Cu -3.79 -3.85 -1.20; Cu -0.01 5.53 0.52; Cu 3.79 -2.28 3.42; Cu 1.26 -5.43 0.66; Cu -1.27 -5.43 0.66; Cu -0.01 4.33 3.63; Cu -1.26 -4.67 2.99; Cu 1.26 -4.67 2.99; Cu -0.01 -1.50 5.54; Cu 3.79 0.28 4.39; Cu 1.26 2.67 5.03; Cu -1.27 2.67 5.03; Cu 1.26 1.86 -5.45; Cu -1.27 1.86 -5.45; Cu 3.79 3.28 -3.27; Cu 2.52 -0.33 -5.51; Cu -2.54 -0.33 -5.51; Cu 2.52 5.53 0.52; Cu -2.54 5.53 0.52; Cu 2.52 4.31 3.62; Cu -2.54 4.31 3.62; Cu 1.26 -2.53 -5.51; Cu -1.27 -2.53 -5.51; Cu 0.00 -6.05 -1.42; Cu 2.52 -1.50 5.54; Cu -2.54 -1.50 5.54; Cu 3.79 4.82 -1.41; Cu -0.01 -3.88 5.01; Cu -0.01 1.01 6.42; Cu 0.00 5.52 -3.43; Cu 1.26 -5.40 -3.44; Cu -1.26 -5.40 -3.44; Cu 3.79 -5.44 0.67; Cu 1.26 6.07 2.51; Cu -1.28 6.08 2.51; Cu -2.53 -6.06 -1.42; Cu 2.53 -6.06 -1.42; Cu -0.01 4.02 -5.39; Cu 3.79 -4.68 2.99; Cu 2.52 -3.88 5.01; Cu -2.53 -3.88 5.01; Cu 3.78 2.67 5.03; Cu 3.79 1.86 -5.45; Cu 2.52 1.01 6.42; Cu 2.52 5.52 -3.43; Cu -2.53 5.52 -3.43; Cu -2.53 1.01 6.42; Cu 3.78 -2.53 -5.50; Cu 2.52 4.02 -5.39; Cu -2.54 4.02 -5.39; Cu -0.01 -4.70 -5.52; Cu 3.79 -5.40 -3.44; Cu 3.78 6.06 2.51; Cu 1.26 0.38 -7.52; Cu -1.28 0.38 -7.52; Cu 2.52 -4.70 -5.52; Cu -2.53 -4.70 -5.52; Cu 1.25 -0.76 7.58; Cu -1.28 -0.76 7.59; Cu 1.25 5.10 5.68; Cu -1.28 5.10 5.68; Cu -0.01 -1.81 -7.58; Cu 1.25 -3.16 7.07; Cu -1.28 -3.16 7.07; Cu -0.01 3.43 7.07; Cu -0.01 2.58 -7.50; Cu 2.52 -1.81 -7.57; Cu -0.01 6.85 4.48; Cu -2.54 -1.81 -7.57; Cu 2.52 3.43 7.07; Cu -2.54 3.43 7.07; Cu 2.52 2.58 -7.50; Cu -2.54 2.58 -7.50; Cu 3.78 0.38 -7.52; Cu 3.78 -0.76 7.59; Cu 3.78 5.10 5.68; Cu 2.52 6.85 4.48; Cu -2.53 6.85 4.48; Cu 3.78 -3.16 7.07; Cu 1.25 -3.98 -7.61; Cu -1.27 -3.98 -7.61; Cu 1.25 1.80 8.49; Cu -1.28 1.80 8.49; Cu 1.25 -6.90 -5.47; Cu -1.27 -6.90 -5.47; Cu 3.78 -3.98 -7.61; Cu -0.02 -2.38 9.10; Cu 3.78 1.80 8.48; Cu -0.01 0.02 9.54; Cu 3.78 -6.90 -5.47; Cu -0.02 1.09 -9.53; Cu -0.02 5.83 7.71; Cu 2.51 -2.38 9.10; Cu -2.55 -2.38 9.10; Cu -0.01 -6.18 -7.54; Cu 1.25 -1.10 -9.62; Cu -1.28 -1.10 -9.62; Cu 2.51 0.02 9.54; Cu -2.54 0.02 9.54; Cu 2.51 1.09 -9.53; Cu -2.54 1.09 -9.53; Cu 2.51 5.83 7.71; Cu -2.54 5.83 7.71; Cu 2.52 -6.18 -7.54; Cu -2.54 -6.18 -7.54; Cu 1.25 7.60 6.53; Cu -1.27 7.60 6.53; Cu 1.25 4.13 9.15; Cu -1.28 4.13 9.15; Cu 1.25 3.30 -9.58; Cu -1.28 3.30 -9.58; Cu -0.01 -3.23 -9.74; Cu 3.78 -1.10 -9.62; Cu 2.51 -3.23 -9.74; Cu -2.54 -3.23 -9.74; Cu 3.78 7.60 6.53; Cu 3.77 4.13 9.15; Cu 3.78 3.30 -9.57; Cu -0.02 2.53 10.70; Cu 1.25 -5.46 -9.60; Cu -1.28 -5.46 -9.60; Cu 2.51 2.53 10.70; Cu -2.55 2.53 10.70; Cu 1.25 -8.39 -7.48; Cu -1.27 -8.39 -7.48; Cu -0.02 -1.59 11.40; Cu 1.25 -3.71 10.87; Cu -1.28 -3.71 10.87; Cu 1.25 0.59 11.51; Cu -1.28 0.59 11.51; Cu -0.02 -0.39 -11.61; Cu 3.78 -5.46 -9.60; Cu 1.25 1.79 -11.52; Cu -1.28 1.79 -11.52; Cu 1.25 6.53 9.69; Cu -1.28 6.53 9.69; Cu 2.51 -1.59 11.40; Cu -2.55 -1.59 11.40; Cu 3.78 -8.39 -7.47; Cu 2.51 -0.39 -11.61; Cu -2.55 -0.39 -11.61; Cu -0.01 8.37 8.66; Cu 3.77 -3.71 10.87; Cu 3.77 0.59 11.51; Cu -0.02 4.92 11.19; Cu 3.77 1.79 -11.52; Cu -0.02 -7.68 -9.55; Cu 3.77 6.53 9.69; Cu 2.51 8.37 8.66; Cu -2.54 8.37 8.66; Cu 1.25 -2.59 -12.04; Cu -1.28 -2.59 -12.04; Cu 2.51 4.92 11.19; Cu -2.55 4.92 11.19; Cu 2.51 -7.69 -9.55; Cu -2.54 -7.69 -9.55; Cu -0.02 -4.74 -11.64; Cu 2.51 -4.74 -11.64; Cu -2.55 -4.74 -11.64; Cu 3.77 -2.59 -12.04; Cu 1.25 -7.02 -11.58; Cu -1.28 -7.02 -11.58; Cu -0.02 7.41 11.54; Cu 2.51 7.41 11.54; Cu -2.55 7.41 11.54; Cu 3.77 -7.02 -11.58; Cu -0.02 -9.24 -11.75; Cu 2.51 -9.24 -11.75; Cu -2.55 -9.24 -11.75"}, "run_times": ["relaxations with the learned potential PET-MAD, which propose the guest's sites, 4 runs (108 to 216 atoms): 87 to 927 s each on 16 vCPUs (AMD EPYC, Intel Xeon).", "r²SCAN relaxation, 3 runs (108 to 109 atoms): 95 to 179 s each on 8 vCPUs (AMD EPYC).", "r²SCAN single point, with a search for lower electronic states, in the DFT code (108 atoms): 354 s on 16 vCPUs (AMD EPYC).", "r²SCAN single point, with a search for lower electronic states, in the DFT code (109 atoms): 40 s on one H100.", "r²SCAN single point, with a search for lower electronic states, in the DFT code, 3 runs (108 to 216 atoms): 35 to 88 s each on one H200.", "PBEsol stresses of the perfect crystal, for its lattice, in the DFT code (1 atoms): 4 s on 16 vCPUs (AMD EPYC).", "PBEsol single point, with a search for lower electronic states, in the DFT code, 2 runs (108 to 109 atoms): 428 to 594 s each on 8 vCPUs (AMD EPYC).", "RPBE stresses of the perfect crystal, for its lattice, in the DFT code (1 atoms): 5 s on 16 vCPUs (AMD EPYC).", "RPBE single point, with a search for lower electronic states, in the DFT code, 2 runs (108 to 109 atoms): 426 to 596 s each on 8 vCPUs (AMD EPYC).", "r²SCAN relaxation (216 atoms): 10 s on one H200.", "r²SCAN relaxation, 14 runs (216 to 217 atoms): 196 to 497 s each on 16 vCPUs (AMD EPYC, AMD EPYC 9755, Intel Xeon).", "r²SCAN single point, with a search for lower electronic states, in the DFT code, 8 runs (217 atoms): 588 to 2,143 s each on 32 vCPUs (AMD EPYC, Intel Xeon).", "PBEsol single point, with a search for lower electronic states, in the DFT code, 4 runs (216 to 217 atoms): 357 to 983 s each on 32 vCPUs (AMD EPYC, AMD EPYC 9755, Intel Xeon).", "RPBE single point, with a search for lower electronic states, in the DFT code, 4 runs (216 to 217 atoms): 349 to 1,134 s each on 32 vCPUs (AMD EPYC, Intel Xeon)."]}